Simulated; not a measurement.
{"material": "P6₃/mmc PtSn(10-10) on F-43m NdPdBi(110)", "family": "metals on semiconductors and insulators", "design": {"substrate": "NdPdBi", "film": "PtSn", "fit": 1}, "method": "One abrupt interface between two stoichiometric slabs in vacuum, at 0 K, with the film strained to the substrate. Indices are on the axes of each space group's standard setting. Each crystal was relaxed beforehand in r²SCAN+rVV10 in VASP. The learned potential PET-MAD ranked its faces and endings, and with D3 chose the arrangement, and but for magnetic metals and some other magnets set the film's thinning and inner displacements and each slab's far face, which DFT holds as they are. r²SCAN+rVV10 in our DFT code (PAW, 480 eV, dipole correction) relaxed up to 6 Å on each side of the interface, and the same atoms of each slab alone, for up to three pairs of endings. The values are those of the pair with the highest work of separation less the cost of its two cuts, which is the potential's less what the bare slabs gain in DFT. Band edges are those of the unstrained bulk crystals in HSE06, plus any spin–orbit shift from r²SCAN in VASP, lined up by the atoms' potentials in each slab's middle, and followed to the interface along any field there.", "check_against_measurements": {"summary": "The barriers were compared with published measurements on 249 pairs, whatever face was measured and with a pair's two barriers related by its measured gap, and were 0.45 eV off for electrons and 0.53 for holes (root mean square), with the largest misses on wide gaps. Their differences between two substrates under one metal beat predicting none, though for electrons only narrowly without the gaps of over 5 eV, but those between two metals on one substrate didn't: they were 0.44 eV off against 0.38, though 70% of those measured at 0.2 eV or more had the right sign. The works were compared with those of 62 pairs, mostly from liquid drops on ceramics or glass and then raised by 28% (the median by which the solid metals' calculated surface energies exceed their liquids' measured surface tensions), and were 0.76 J/m² too high on average, most of all on nitrides, SiC and diamond, and their differences were worse than predicting none (1.04 against 0.54 J/m²). The dipole is unchecked. Where two metals' barriers were calculated to differ by 0.65 eV or more, the measured difference was typically a third of that, so a ranking of metals is the calculation's, and may not hold in real contacts. The 25 electron barriers that were calculated at 0.6 eV or less, with 1.5 eV or more for holes, were 0.5 eV too low on average. About a fifth of the library was added after this comparison: most of its magnets, ordered alloys and semimetals, every crystal of over 24 atoms, and those with Pr, Nd or a noble gas. Eleven electron barriers with those metals, seven of them Cr's, were then 0.77 eV off, or 0.43 without Cr on BN, which was 2.2 eV too low. Three more were stopped unfinished.", "properties": {"electron barrier": {"bar": "missed, with an error in a change of substrate of 0.63 eV, against a bar of 0.40 and 1.31 for predicting no change", "least_change_taken_as_resolved": "0.65 eV"}, "hole barrier": {"bar": "missed, with an error in a change of substrate of 0.80 eV, against a bar of 0.40 and 1.71 for predicting no change", "least_change_taken_as_resolved": "0.8 eV"}}, "failed": {"a barrier's change between two metals on one substrate": "an error of 0.44 eV, against a bar of 0.40 and 0.38 for predicting no change", "work of separation": "an error in a change of 1.04 J/m², against a bar of 0.45 and 0.54 for predicting no change"}}, "known_limit": "Against measurements of liquid metals on crystals with a gap, this method's works of separation did worse than predicting no change. They are those of ideal, clean faces, and can be many times the measured ones, above all on diamond, SiC and nitrides.", "warnings": ["Spin–orbit coupling may close or invert NdPdBi's gap, which these edges don't allow for, so they may be out by a few tenths of an eV.", "The 4f electrons of Nd are held in the core, as for a trivalent atom, by pslibrary's PAW files with an added f projector that was set by agreement with VASP.", "In real NdPdBi, 4f levels can lie inside this gap, which may then be narrower, and neither code has them.", "Nothing tests how far the two crystals would react in time, or whether this interface could be grown. Other faces, endings or oxygen contents can give very different values."], "caution": "Some of these results are doubtful; see the notes after them.", "substrate": {"formula": "NdPdBi", "space_group": "F-43m", "lattice_lengths_A": [6.797, 6.797, 6.797], "face": "(110)", "cells_in_the_ending": 1, "outer_planes_before_relaxing": "NdPdBi, NdPdBi at 2.4 Å", "on_the_relaxed_bare_face": "each element's outermost atom lies at a depth of 0.0 Å for Bi, 0.2 Å for Nd and 0.3 Å for Pd", "hse06_gap_eV": 0.21, "r2scan_rvv10_gap_without_spin_orbit_coupling_eV": 0.22, "spin_orbit_coupling_included": true, "bare_ionisation_energy_eV": 3.49, "bare_electron_affinity_eV": 3.27}, "film": {"formula": "PtSn", "space_group": "P6_3/mmc", "lattice_lengths_A": [4.128, 4.128, 5.466], "face": "(10-10)", "cells_in_the_ending": 1, "outer_planes_before_relaxing": "Sn, Pt₂ at 1.2 Å, Sn at 2.4 Å", "on_the_relaxed_bare_face": "each element's outermost atom lies at a depth of 0.0 Å for Sn and 1.3 Å for Pt", "note": "The lattice lengths are the unstrained crystal's, and the bare levels the strained film's.", "bare_work_function_eV": 4.58}, "fit": "3 cells of PtSn(10-10) on 2 of NdPdBi(110), with [1-21-3] along [001], in 65.3 Å² and 108 atoms; the film is strained by +1.5% and −4.9% in the plane and +2.8% along its normal", "values": {"electron_barrier_eV": 0.34, "hole_barrier_eV": -0.13, "work_of_separation_J_per_m2": 1.51, "shortest_distance_across_A": 2.65, "interface_dipole_eV": 0.96}, "standard_errors": {"electron_barrier_eV": 0.2, "hole_barrier_eV": 0.2, "interface_dipole_eV": 0.2}, "definitions": {"electron_barrier_eV": "The substrate's conduction edge less the Fermi level.", "hole_barrier_eV": "The Fermi level less the substrate's valence edge.", "work_of_separation_J_per_m2": "The energy to part the interface into two relaxed slabs, with the film still strained.", "shortest_distance_across_A": "The shortest distance between an atom of the substrate and one of the film.", "interface_dipole_eV": "How far joining raises the film's levels against the substrate's, from where a common vacuum level puts them.", "standard_errors": "Rough allowances for tied endings, a field in a slab, charge in r²SCAN's bands or a semimetal's gap on the k-mesh. They aren't statistical, and leave out the method's own error."}, "search": ["the learned potential PET-MAD, with D3's dispersion, relaxed 32 placings, and has a work of separation of 1.55 J/m² for this one", "NdPdBi ends, before relaxing and in one cell of its face, in NdPdBi, NdPdBi at 2.4 Å", "PtSn ends, before relaxing and in one cell of its face, in Sn, Pt₂ at 1.2 Å, Sn at 2.4 Å", "the potential has no spin, and was given La in place of Nd"], "other_endings": [], "bonding": "shortest distance across 2.65 Å (Sn–Pd, the film's atom first); contacts within 1.17 times their covalent radii and 0.7 Å of both atoms' shortest: Sn–Pd 3.1 per nm² at 2.65–2.71 Å, Sn–Bi 3.1 per nm² at 2.93–3.06 Å, Sn–Nd 4.6 per nm² at 3.19–3.41 Å, Pt–Nd 3.1 per nm² at 3.28–3.32 Å", "structure": {"cell_A": [[0.0, 6.797, 0.0], [-9.612, 0.0, 0.0], [0.0, 0.0, 51.2]], "symbols": "Nd Pd Bi Nd Pd Bi Nd Pd Bi Nd Pd Bi Nd Pd Bi Nd Pd Bi Nd Pd Bi Nd Pd Bi Nd Pd Bi Nd Pd Bi Nd Pd Bi Nd Pd Bi Nd Pd Bi Nd Pd Bi Nd Pd Bi Nd Pd Bi Nd Pd Bi Nd Pd Bi Nd Pd Bi Nd Pd Bi Sn Pt Pt Sn Sn Pt Pt Sn Sn Pt Pt Sn Sn Pt Pt Sn Sn Pt Pt Sn Sn Pt Pt Sn Sn Pt Pt Sn Sn Pt Pt Sn Sn Pt Pt Sn Sn Pt Pt Sn Sn Pt Pt Sn Sn Pt Pt Sn", "substrate_atoms": 60, "positions_from_the_learned_potential_A": [[-2.4, 3.41, 6.97], [-9.61, 5.11, 7.17], [-2.4, 0.02, 6.89], [-4.81, 6.79, 9.35], [-2.4, 1.71, 9.38], [-0.0, 3.36, 9.4], [-2.4, 3.4, 11.83], [-4.81, 5.1, 11.83], [-2.4, 0.0, 11.83], [-4.81, 0.0, 14.23], [-2.4, 1.7, 14.23], [-4.81, 3.4, 14.23], [-2.4, 3.4, 16.64], [-4.81, 5.1, 16.64], [-2.4, 0.0, 16.64], [-4.81, 0.0, 19.04], [-2.4, 1.7, 19.04], [-4.81, 3.4, 19.04], [-2.4, 3.4, 21.44], [-4.81, 5.1, 21.44], [-2.4, 0.0, 21.44], [-4.81, 0.0, 23.85], [-2.4, 1.7, 23.85], [-4.81, 3.4, 23.85], [-2.38, 3.41, 26.25], [-4.81, 5.15, 26.32], [-2.43, 6.78, 26.3], [-4.72, 0.0, 29.0], [-2.38, 1.72, 28.57], [-4.84, 3.32, 28.54], [-7.21, 3.41, 6.97], [-4.8, 5.11, 7.17], [-7.21, 0.02, 6.89], [-0.0, 6.79, 9.35], [-7.21, 1.71, 9.38], [-4.81, 3.36, 9.4], [-7.21, 3.4, 11.83], [0.0, 5.1, 11.83], [-7.21, 0.0, 11.83], [0.0, 0.0, 14.23], [-7.21, 1.7, 14.23], [0.0, 3.4, 14.23], [-7.21, 3.4, 16.64], [0.0, 5.1, 16.64], [-7.21, 0.0, 16.64], [0.0, 0.0, 19.04], [-7.21, 1.7, 19.04], [0.0, 3.4, 19.04], [-7.21, 3.4, 21.44], [0.0, 5.1, 21.44], [-7.21, 0.0, 21.44], [0.0, 0.0, 23.85], [-7.21, 1.7, 23.85], [0.0, 3.4, 23.85], [-7.21, 3.37, 26.28], [-9.61, 5.12, 26.25], [-7.2, 6.77, 26.34], [-0.17, 6.53, 28.91], [-7.22, 1.49, 28.72], [-9.48, 3.27, 28.63], [-1.15, 5.61, 44.31], [-3.57, 5.59, 43.09], [-1.94, 1.09, 43.09], [-2.75, 3.34, 41.84], [-2.75, 6.74, 40.78], [-1.95, 4.47, 39.49], [-0.35, 6.74, 39.49], [-1.15, 2.21, 38.2], [-1.15, 5.61, 37.12], [-3.55, 5.6, 35.84], [-1.94, 1.06, 35.83], [-2.74, 3.34, 34.59], [-2.67, 6.69, 33.47], [-1.87, 4.41, 32.24], [-0.28, 6.67, 32.14], [-1.36, 2.08, 31.01], [-4.35, 1.07, 44.31], [-6.77, 1.06, 43.09], [-5.14, 3.36, 43.09], [-5.96, 5.61, 41.84], [-5.96, 2.21, 40.78], [-5.16, 6.74, 39.49], [-3.56, 2.21, 39.49], [-4.35, 4.47, 38.2], [-4.35, 1.08, 37.12], [-6.77, 1.09, 35.82], [-5.16, 3.33, 35.83], [-5.96, 5.61, 34.59], [-6.07, 2.21, 33.44], [-5.1, 6.73, 32.26], [-3.62, 2.16, 32.35], [-4.35, 4.4, 31.22], [-7.56, 3.34, 44.31], [-0.36, 3.32, 43.09], [-8.35, 5.62, 43.09], [-9.16, 1.07, 41.84], [-9.16, 4.47, 40.78], [-8.36, 2.21, 39.49], [-6.76, 4.47, 39.49], [-7.56, 6.74, 38.2], [-7.56, 3.34, 37.12], [-0.34, 3.34, 35.85], [-8.37, 5.62, 35.85], [-9.16, 1.09, 34.51], [-9.17, 4.5, 33.53], [-8.49, 2.3, 32.15], [-6.83, 4.53, 32.28], [-7.42, 0.11, 31.04]], "relaxed_positions_A": [[-2.4, 3.41, 6.97], [-9.61, 5.11, 7.17], [-2.4, 0.02, 6.89], [-4.81, 6.79, 9.35], [-2.4, 1.71, 9.38], [-0.0, 3.36, 9.4], [-2.4, 3.4, 11.83], [-4.81, 5.1, 11.83], [-2.4, 0.0, 11.83], [-4.81, 0.0, 14.23], [-2.4, 1.7, 14.23], [-4.81, 3.4, 14.23], [-2.4, 3.4, 16.64], [-4.81, 5.1, 16.64], [-2.4, 0.0, 16.64], [-4.81, 0.0, 19.04], [-2.4, 1.7, 19.04], [-4.81, 3.4, 19.04], [-2.4, 3.4, 21.44], [-4.81, 5.1, 21.44], [-2.4, 0.0, 21.44], [-4.81, 0.0, 23.85], [-2.4, 1.7, 23.85], [-4.81, 3.4, 23.85], [-2.38, 3.4, 26.23], [-4.81, 5.12, 26.29], [-2.42, 6.77, 26.25], [-4.72, -0.01, 28.88], [-2.41, 1.69, 28.52], [-4.85, 3.27, 28.5], [-7.21, 3.41, 6.97], [-4.8, 5.11, 7.17], [-7.21, 0.02, 6.89], [-0.0, 6.79, 9.35], [-7.21, 1.71, 9.38], [-4.81, 3.36, 9.4], [-7.21, 3.4, 11.83], [0.0, 5.1, 11.83], [-7.21, 0.0, 11.83], [0.0, 0.0, 14.23], [-7.21, 1.7, 14.23], [0.0, 3.4, 14.23], [-7.21, 3.4, 16.64], [0.0, 5.1, 16.64], [-7.21, 0.0, 16.64], [0.0, 0.0, 19.04], [-7.21, 1.7, 19.04], [0.0, 3.4, 19.04], [-7.21, 3.4, 21.44], [0.0, 5.1, 21.44], [-7.21, 0.0, 21.44], [0.0, 0.0, 23.85], [-7.21, 1.7, 23.85], [0.0, 3.4, 23.85], [-7.23, 3.37, 26.24], [-9.61, 5.12, 26.21], [-7.19, 6.76, 26.29], [-0.11, 6.63, 28.77], [-7.23, 1.54, 28.65], [-9.47, 3.37, 28.66], [-1.16, 5.62, 44.27], [-3.57, 5.6, 43.05], [-1.95, 1.11, 43.05], [-2.76, 3.35, 41.8], [-2.76, 6.75, 40.74], [-1.96, 4.49, 39.45], [-0.36, 6.75, 39.45], [-1.16, 2.22, 38.16], [-1.16, 5.62, 37.08], [-3.55, 5.62, 35.78], [-1.95, 1.08, 35.78], [-2.74, 3.36, 34.53], [-2.67, 6.71, 33.4], [-1.87, 4.42, 32.17], [-0.27, 6.67, 32.05], [-1.41, 2.04, 30.95], [-4.36, 1.09, 44.27], [-6.78, 1.07, 43.05], [-5.15, 3.37, 43.05], [-5.97, 5.62, 41.8], [-5.96, 2.22, 40.74], [-5.16, 6.75, 39.45], [-3.56, 2.22, 39.45], [-4.36, 4.49, 38.16], [-4.36, 1.09, 37.08], [-6.78, 1.11, 35.77], [-5.17, 3.35, 35.76], [-5.97, 5.63, 34.52], [-6.09, 2.22, 33.37], [-5.11, 6.75, 32.17], [-3.64, 2.19, 32.31], [-4.35, 4.43, 31.15], [-7.56, 3.35, 44.27], [-0.37, 3.34, 43.05], [-8.36, 5.64, 43.05], [-9.17, 1.09, 41.8], [-9.17, 4.49, 40.74], [-8.37, 2.22, 39.45], [-6.77, 4.49, 39.45], [-7.57, 6.75, 38.16], [-7.56, 3.35, 37.08], [-0.34, 3.34, 35.8], [-8.37, 5.63, 35.79], [-9.17, 1.09, 34.44], [-9.18, 4.51, 33.47], [-8.5, 2.31, 32.1], [-6.85, 4.55, 32.21], [-7.42, 0.14, 30.96]], "largest_force_eV_per_A": 0.033}, "notes_on_the_results": {"warnings": ["The Fermi level has reached r²SCAN's own valence band, whose carriers hold it back, so the barriers are less sure. The edges are read just behind the relaxed atoms.", "A negative barrier's size isn't reliable, since the edges were corrected after the charge had settled, and the k-mesh misses the band's extremum. It means that there is little or no barrier, and that the other is about the gap."]}, "run_times": ["structure search with the learned potential PET-MAD and D3 (108 atoms): 135 s on 16 vCPUs (AMD EPYC).", "r²SCAN+rVV10 potentials and edges of a bulk crystal in our DFT code (3 atoms): 4 s on 16 vCPUs (AMD EPYC).", "HSE06 band edges of a bulk crystal in our DFT code (3 atoms): 20 s on 16 vCPUs (AMD EPYC).", "r²SCAN+rVV10 relaxation of a slab in our DFT code, 3 runs (48 to 108 atoms): 59 to 505 s each on 16 vCPUs (AMD EPYC).", "r²SCAN+rVV10 single point of a slab in our DFT code (108 atoms): 255 s on 60 vCPUs (Intel Xeon).", "r²SCAN+rVV10 single point of a slab in our DFT code, 2 runs (48 to 60 atoms): 84 to 155 s each on 16 vCPUs (AMD EPYC)."]}